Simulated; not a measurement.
{"series": "Wet etching by HF₂⁻ with NH₄⁺, with 3 further water molecules: Si–SiH₃, with H or F on the centre", "what_changes": "the number of F groups on the centre", "about": "These values are gathered from the members' own records, and the series may have further members that aren't given here. A pair of members is compared in the methods that have both. The methods disagree on it if two put it in opposite orders, each by more than any stated margin, and it's otherwise too close to tell if one is within that margin. Signs are counted likewise. A percentage is null where the mean size is within the margin. Agreement between methods doesn't show that they're right.", "quantities": [{"quantity": "the free-energy barrier at 25 °C, in kJ/mol, as the largest rise from the separate reactants, their complex or an intermediate", "methods_and_checks": ["Each cluster is a free molecule, whose name gives the bond that breaks after a dash, or as atoms 1 and 2 of its SMILES, and one step's rate isn't a film's etch rate. The functionals' values are def2-TZVPD single points by PySCF 2.15.1, in SMD water unless another continuum is named, on B3LYP-D4's structures, which a learned potential proposed, and with B3LYP-D4's vibrations. Any CCSD(T) is Psi4 1.11's DLPNO, with MP2's correction to the basis limit and ωB97M-V's solvation. The separate reactants are the cluster alone, and the etchant with its waters, each at 1 mol/L but for water, which is pure. Every method's barrier is along the path whose top is the lowest found by ωB97M-V, though it may start from a minimum beside that path, and every method's highest free energy is on that same path, which needn't be the lowest by the other methods. These calculations missed their check against measurements. ωB97M-V's barriers are 13 kJ/mol (17%) off on average for molecules in water, and order 49 of 53 clearly different pairs rightly, but its differences are about as far off as the measured ones are large. Against films' etch rates it's 27 kJ/mol (30%) off for Si, Ge and their compounds, and 44 (54%) too low for metals' oxides. It orders only 24 of 35 clear pairs of films rightly, and wrongly makes nitride faster than silica in dilute HF, and Ge slower than Si in H₂O₂.", "The etchant's parts start together, and the cost of bringing them together from a dilute bath is left out."], "members": [{"member": "SiH₃–SiH₃", "note": "Associative. Its zero leaves out the coming together of HF₂⁻ and NH₄⁺ from a dilute bath, whose free energy is +11 kJ/mol by ωB97M-V at 1 mol/L, from three waters round each.", "ωB97M-V": 103.0, "PBE0-D3(BJ)": 104.6, "r²SCAN-D4": 104.6, "LC-ωPBE-D3(BJ)": 114.7, "CCSD(T)": 109.3, "ωB97M-V in C-PCM": 107.9}, {"member": "SiH₂F–SiH₃", "note": "Associative. Its zero leaves out the coming together of HF₂⁻ and NH₄⁺ from a dilute bath, whose free energy is +11 kJ/mol by ωB97M-V at 1 mol/L, from three waters round each.", "ωB97M-V": 72.7, "PBE0-D3(BJ)": 75.6, "r²SCAN-D4": 71.7, "LC-ωPBE-D3(BJ)": 89.2, "CCSD(T)": 81.5, "ωB97M-V in C-PCM": 76.3}, {"member": "SiHF₂–SiH₃", "note": "Associative. Its zero leaves out the coming together of HF₂⁻ and NH₄⁺ from a dilute bath, whose free energy is +11 kJ/mol by ωB97M-V at 1 mol/L, from three waters round each.", "ωB97M-V": 61.4, "PBE0-D3(BJ)": 68.6, "r²SCAN-D4": 61.9, "LC-ωPBE-D3(BJ)": 81.1, "CCSD(T)": 75.0, "ωB97M-V in C-PCM": 76.7}, {"member": "SiF₃–SiH₃", "note": "Associative. Its zero leaves out the coming together of HF₂⁻ and NH₄⁺ from a dilute bath, whose free energy is +11 kJ/mol by ωB97M-V at 1 mol/L, from three waters round each.", "ωB97M-V": 58.0, "PBE0-D3(BJ)": 66.2, "r²SCAN-D4": 52.8, "LC-ωPBE-D3(BJ)": 75.2, "CCSD(T)": 66.5, "ωB97M-V in C-PCM": 67.7}], "agreement": {"margin": 4.0, "all methods": {"on_each_member's_sign": {"agree": 4, "disagree": 0}, "on_each_pair's_order": {"agree": 4, "disagree": 0, "too_close_to_tell": 2}}, "PBE0-D3(BJ) against ωB97M-V": {"on_each_member's_sign": {"agree": 4, "disagree": 0}, "on_each_pair's_order": {"agree": 5, "disagree": 0, "too_close_to_tell": 1}, "mean_difference": 4.97, "mean_absolute_difference_as_percent_of_the_mean_size": 6.7, "mean_absolute_difference_in_changes_between_members_as_percent_of_their_mean_size": 16.5}, "r²SCAN-D4 against ωB97M-V": {"on_each_member's_sign": {"agree": 4, "disagree": 0}, "on_each_pair's_order": {"agree": 5, "disagree": 0, "too_close_to_tell": 1}, "mean_difference": -1.03, "mean_absolute_difference_as_percent_of_the_mean_size": 2.8, "mean_absolute_difference_in_changes_between_members_as_percent_of_their_mean_size": 15.0}, "LC-ωPBE-D3(BJ) against ωB97M-V": {"on_each_member's_sign": {"agree": 4, "disagree": 0}, "on_each_pair's_order": {"agree": 5, "disagree": 0, "too_close_to_tell": 1}, "mean_difference": 16.3, "mean_absolute_difference_as_percent_of_the_mean_size": 22.1, "mean_absolute_difference_in_changes_between_members_as_percent_of_their_mean_size": 16.9}, "CCSD(T) against ωB97M-V": {"on_each_member's_sign": {"agree": 4, "disagree": 0}, "on_each_pair's_order": {"agree": 5, "disagree": 0, "too_close_to_tell": 1}, "mean_difference": 9.3, "mean_absolute_difference_as_percent_of_the_mean_size": 12.6, "mean_absolute_difference_in_changes_between_members_as_percent_of_their_mean_size": 15.2}, "ωB97M-V in C-PCM against ωB97M-V": {"on_each_member's_sign": {"agree": 4, "disagree": 0}, "on_each_pair's_order": {"agree": 4, "disagree": 0, "too_close_to_tell": 2}, "mean_difference": 8.38, "mean_absolute_difference_as_percent_of_the_mean_size": 11.4, "mean_absolute_difference_in_changes_between_members_as_percent_of_their_mean_size": 27.3}}}, {"quantity": "the path's highest free energy above the separate reactants at 25 °C, in kJ/mol", "methods_and_checks": ["Each cluster is a free molecule, whose name gives the bond that breaks after a dash, or as atoms 1 and 2 of its SMILES, and one step's rate isn't a film's etch rate. The functionals' values are def2-TZVPD single points by PySCF 2.15.1, in SMD water unless another continuum is named, on B3LYP-D4's structures, which a learned potential proposed, and with B3LYP-D4's vibrations. Any CCSD(T) is Psi4 1.11's DLPNO, with MP2's correction to the basis limit and ωB97M-V's solvation. The separate reactants are the cluster alone, and the etchant with its waters, each at 1 mol/L but for water, which is pure. Every method's barrier is along the path whose top is the lowest found by ωB97M-V, though it may start from a minimum beside that path, and every method's highest free energy is on that same path, which needn't be the lowest by the other methods. These calculations missed their check against measurements. ωB97M-V's barriers are 13 kJ/mol (17%) off on average for molecules in water, and order 49 of 53 clearly different pairs rightly, but its differences are about as far off as the measured ones are large. Against films' etch rates it's 27 kJ/mol (30%) off for Si, Ge and their compounds, and 44 (54%) too low for metals' oxides. It orders only 24 of 35 clear pairs of films rightly, and wrongly makes nitride faster than silica in dilute HF, and Ge slower than Si in H₂O₂.", "The etchant's parts start together, and the cost of bringing them together from a dilute bath is left out."], "members": [{"member": "SiH₃–SiH₃", "ωB97M-V": 103.0, "PBE0-D3(BJ)": 104.6, "r²SCAN-D4": 104.6, "LC-ωPBE-D3(BJ)": 114.7, "CCSD(T)": 109.3, "ωB97M-V in C-PCM": 107.9}, {"member": "SiH₂F–SiH₃", "ωB97M-V": 72.7, "PBE0-D3(BJ)": 75.6, "r²SCAN-D4": 71.7, "LC-ωPBE-D3(BJ)": 89.2, "CCSD(T)": 81.5, "ωB97M-V in C-PCM": 76.3}, {"member": "SiHF₂–SiH₃", "ωB97M-V": 59.2, "PBE0-D3(BJ)": 67.9, "r²SCAN-D4": 57.1, "LC-ωPBE-D3(BJ)": 79.5, "CCSD(T)": 75.0, "ωB97M-V in C-PCM": 76.7}, {"member": "SiF₃–SiH₃", "ωB97M-V": 48.8, "PBE0-D3(BJ)": 59.6, "r²SCAN-D4": 40.4, "LC-ωPBE-D3(BJ)": 69.2, "CCSD(T)": 62.5, "ωB97M-V in C-PCM": 63.0}], "agreement": {"margin": 4.0, "all methods": {"on_each_member's_sign": {"agree": 4, "disagree": 0}, "on_each_pair's_order": {"agree": 5, "disagree": 0, "too_close_to_tell": 1}}, "PBE0-D3(BJ) against ωB97M-V": {"on_each_member's_sign": {"agree": 4, "disagree": 0}, "on_each_pair's_order": {"agree": 6, "disagree": 0}, "mean_difference": 6.0, "mean_absolute_difference_as_percent_of_the_mean_size": 8.5, "mean_absolute_difference_in_changes_between_members_as_percent_of_their_mean_size": 19.0}, "r²SCAN-D4 against ωB97M-V": {"on_each_member's_sign": {"agree": 4, "disagree": 0}, "on_each_pair's_order": {"agree": 6, "disagree": 0}, "mean_difference": -2.48, "mean_absolute_difference_as_percent_of_the_mean_size": 4.6, "mean_absolute_difference_in_changes_between_members_as_percent_of_their_mean_size": 17.7}, "LC-ωPBE-D3(BJ) against ωB97M-V": {"on_each_member's_sign": {"agree": 4, "disagree": 0}, "on_each_pair's_order": {"agree": 6, "disagree": 0}, "mean_difference": 17.2, "mean_absolute_difference_as_percent_of_the_mean_size": 24.3, "mean_absolute_difference_in_changes_between_members_as_percent_of_their_mean_size": 17.0}, "CCSD(T) against ωB97M-V": {"on_each_member's_sign": {"agree": 4, "disagree": 0}, "on_each_pair's_order": {"agree": 6, "disagree": 0}, "mean_difference": 11.1, "mean_absolute_difference_as_percent_of_the_mean_size": 15.7, "mean_absolute_difference_in_changes_between_members_as_percent_of_their_mean_size": 19.0}, "ωB97M-V in C-PCM against ωB97M-V": {"on_each_member's_sign": {"agree": 4, "disagree": 0}, "on_each_pair's_order": {"agree": 5, "disagree": 0, "too_close_to_tell": 1}, "mean_difference": 10.1, "mean_absolute_difference_as_percent_of_the_mean_size": 14.2, "mean_absolute_difference_in_changes_between_members_as_percent_of_their_mean_size": 29.0}}}]}